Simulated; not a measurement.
{"formula": "AcTiTaO6", "space_group": "C2", "property": "band gap", "method": {"name": "HSE06, without phonons or spin–orbit coupling, but for the values that name the coupling", "program": "dft"}, "notes": ["HSE06's band edges were sought on its k-mesh, at points where the ground state's bands lie at or near their edges, and where its own levels pointed to a narrower gap. So a place that symmetry doesn't fix is usually taken from those bands, and is only rough.", "The change that spin–orbit coupling makes to the gap is from HSE06 made self-consistent with it.", "Coordinates of k are in the reciprocal axes of the conventional cell."], "values": {"band_gap_eV": 5.19, "gap_type": "indirect", "valence_top_at": "near k = (1, 0, −0.25)", "conduction_bottom_at": "zone-boundary point k = (0.5, 0.5, −0.5)", "least_direct_gap_eV": 5.24, "least_direct_gap_at": "zone-boundary point k = (0.5, 0.5, −0.5)", "band_gap_with_spin_orbit_eV": 5.11, "least_direct_gap_with_spin_orbit_eV": 5.2}, "structure": {"cell": {"a": 11.64, "b": 8.947, "c": 5.287, "beta": 115.1}, "sites": [["Ac", "2a", 0, 0, 0], ["Ac", "2b", 0, 0.4078, 0.5], ["Ti", "4c", 0.2414, 0.621, 0.2083], ["Ta", "4c", 0.2384, 0.7861, 0.7047], ["O", "4c", 0.1414, 0.1666, 0.4003], ["O", "4c", 0.1416, 0.2417, 0.8987], ["O", "4c", 0.1437, 0.9488, 0.7642], ["O", "4c", 0.1466, 0.778, 0.2948], ["O", "4c", 0.1471, 0.6272, 0.8001], ["O", "4c", 0.1483, 0.4626, 0.2699]], "relaxed_in": "r²SCAN", "starting_structure": "a guess, made by putting other elements into another crystal's structure, and relaxing or resizing it with learned potentials"}, "ground_state": {"method": "r²SCAN", "program": "dft", "energy_above_hull_meV_per_atom": 0, "band_gap_eV": 3.94, "band_gap_with_spin_orbit_eV": 3.89, "magnetic_order": "none"}, "notes_on_the_results": {"on_the_method": {"known_error": "In our tests on 35 oxides of early transition metals to which it gave over 4 eV, HSE06's gap was always wider than the measured one, mostly an edge of absorption, by 1.0 eV on average."}}, "run_times": {"this_property": ["HSE06 single point with band energies, 2 runs (18 atoms): 32 s (18 k-points, bands at 2 k-points) and 1.8 min (30 k-points, bands at 7 k-points) on 16 vCPUs (Intel Xeon).", "HSE06+SOC single point with band energies (18 atoms, 18 k-points, bands at 2 k-points): 9.8 min on 32 vCPUs (AMD EPYC).", "Together these used 5.9 vCPU-hours."]}}